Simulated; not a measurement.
{"series": "Adsorption of trimethylsilyl compounds, Me3SiX, on hydroxylated hexagonal La₂O₃(0001), with 10.0 OH per nm²", "what_changes": "the group X", "about": "These values are gathered from the members' own records, and the series may have further members that aren't given here. A pair of members is compared in the methods that have both. The methods disagree on it if two put it in opposite orders, each by more than any stated margin, and it's otherwise too close to tell if one is within that margin. Signs are counted likewise. A percentage is null where the mean size is within the margin. Agreement between methods doesn't show that they're right.", "quantities": [{"quantity": "adsorption energy, in eV", "methods_and_checks": ["Plane-wave PAW DFT, with one adsorbate in a periodic slab's cell. A learned potential proposed the poses, r²SCAN+rVV10 relaxed the best, and the other functionals took its lowest structure, which they relaxed again on metals and left as it was elsewhere, so another form may be lower in them. Each value is for the lowest structure found in which the adsorbate stays whole, counted from the clean slab and the free adsorbate, and is negative for binding. A member that reacted in every start, or in effect in its lowest structure, is missing. Reactions weren't searched for and no barrier was calculated, so a member with no remark on a lower product may be only metastable too. Members can also differ in their cell, as each one's coverage shows, and unlike surfaces in their slab's thickness and in how fully they're ended."], "members": [{"member": "SiHMe3", "note": "0.8 per nm²; H partly bonded to the surface's La at 2.98 Å; counted from a metastable form of the clean slab; its class is unchecked against measurements", "r²SCAN+rVV10": -0.54, "rev-vdW-DF2": -0.42, "RPBE-D3": -0.54, "HSE06-D3": -0.71, "ωB97M-V": -0.58}, {"member": "SiMe4", "note": "0.8 per nm²; no bond to the surface; counted from a metastable form of the clean slab; its class is unchecked against measurements", "r²SCAN+rVV10": -0.52, "rev-vdW-DF2": -0.41, "RPBE-D3": -0.58, "HSE06-D3": -0.67, "ωB97M-V": -0.54}, {"member": "SiMe3Cl", "note": "0.8 per nm²; hydrogen-bonded; counted from a metastable form of the clean slab; the search also met a lower product of a reaction, at -2.42 eV in r²SCAN+rVV10; its class is unchecked against measurements", "r²SCAN+rVV10": -0.6, "rev-vdW-DF2": -0.51, "RPBE-D3": -0.68, "HSE06-D3": -0.78, "ωB97M-V": -0.63}, {"member": "SiMe3(NMe2)", "note": "0.8 per nm²; hydrogen-bonded; counted from a metastable form of the clean slab; its class is unchecked against measurements", "r²SCAN+rVV10": -0.79, "rev-vdW-DF2": -0.68, "RPBE-D3": -0.87, "HSE06-D3": -0.97, "ωB97M-V": -0.79}, {"member": "SiMe3(NHSiMe3)", "note": "0.8 per nm²; H partly bonded to the surface's La at 2.99 Å, hydrogen-bonded, with 1 La–O bond of the slab opened; counted from a metastable form of the clean slab; its class is unchecked against measurements", "r²SCAN+rVV10": -1.04, "rev-vdW-DF2": -0.87, "RPBE-D3": -1.13, "HSE06-D3": -1.36, "ωB97M-V": -1.03}], "agreement": {"margin": 0.05, "all methods": {"on_each_member's_sign": {"agree": 5, "disagree": 0}, "on_each_pair's_order": {"agree": 8, "disagree": 0, "too_close_to_tell": 2}}, "rev-vdW-DF2 against r²SCAN+rVV10": {"on_each_member's_sign": {"agree": 5, "disagree": 0}, "on_each_pair's_order": {"agree": 9, "disagree": 0, "too_close_to_tell": 1}, "mean_difference": 0.12, "mean_absolute_difference_as_percent_of_the_mean_size": 17.2, "mean_absolute_difference_in_changes_between_members_as_percent_of_their_mean_size": 13.2}, "RPBE-D3 against r²SCAN+rVV10": {"on_each_member's_sign": {"agree": 5, "disagree": 0}, "on_each_pair's_order": {"agree": 9, "disagree": 0, "too_close_to_tell": 1}, "mean_difference": -0.062, "mean_absolute_difference_as_percent_of_the_mean_size": 8.9, "mean_absolute_difference_in_changes_between_members_as_percent_of_their_mean_size": 15.5}, "HSE06-D3 against r²SCAN+rVV10": {"on_each_member's_sign": {"agree": 5, "disagree": 0}, "on_each_pair's_order": {"agree": 9, "disagree": 0, "too_close_to_tell": 1}, "mean_difference": -0.2, "mean_absolute_difference_as_percent_of_the_mean_size": 28.7, "mean_absolute_difference_in_changes_between_members_as_percent_of_their_mean_size": 27.1}, "ωB97M-V against r²SCAN+rVV10": {"on_each_member's_sign": {"agree": 5, "disagree": 0}, "on_each_pair's_order": {"agree": 8, "disagree": 0, "too_close_to_tell": 2}, "mean_difference": -0.016, "mean_absolute_difference_as_percent_of_the_mean_size": 2.9, "mean_absolute_difference_in_changes_between_members_as_percent_of_their_mean_size": 10.1}}}]}